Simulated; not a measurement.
{"reaction": "GeH(NH2)3 + NH3 → Ge(NH2)4 + H2", "what": "Protolysis in the gas: the NH2 of NH3 takes the place of H on Ge, and that leaves with its H.", "about": "One reaction of two uncharged molecules in the gas. The first is a precursor for atomic layer or chemical vapour deposition, a fragment of one or the product of its earlier exchanges, and the other a co-reactant, etchant, by-product or radical that it may meet. Such reactions run where doses overlap, and are only analogues of those on a surface. The reaction was listed by rule, so the same pair may react faster in another way, and its molecules may never have been made. Each is taken as a monomer, though some, such as BH3 and many of Al's, dimerise. Formulas show which atoms are joined, and no multiple bonds.", "method": {"program": "PySCF 2.15.1, in Gaussian basis sets with density fitting. Elements beyond Kr have scalar-relativistic core potentials, and lighter ones no relativity.", "search": "The learned potential OrbMol-v2 searched each molecule's shapes, conformers and spins. It sought the path from random guesses with the bonds half made, and by drawing the free molecules together, and followed each saddle down on both sides. Isomers of one complex are taken to interconvert freely.", "structures": "The lowest few forms of each molecule and the lowest path's saddles were relaxed in ωB97X-D3(BJ), in def2-TZVP with def2-SVP on C and H. So were that path's intermediates, and the reactants' complex and the deepest one where the potential binds them by over 34 kJ/mol, in one whole spin. That functional also gave the harmonic vibrations (by finite differences), the dipoles, the Mayer bond orders and the Hirshfeld charges, whose free atoms are spherical, spin-restricted Hartree–Fock ones.", "energies": "Single points on those structures in def2-TZVPD, with no counterpoise correction. ωB97M-V is the main method, and each molecule has the spin that is lowest in it. Open shells are unrestricted, and so is a singlet saddle, pair's complex or molecule with a partly filled d shell, where ωB97X-D3(BJ) finds that lower. Those states were tested for stability only in that functional, from which the others start. The d⁰ molecules of Cr, Ru and Os were tested too, unless a doubt says otherwise, but are taken as open shells only where all four functionals prefer that by 8 kJ/mol or more, since exact exchange favours it. Other singlet molecules are restricted and untested. r²SCAN has no exact exchange, and usually puts barriers too low. Spin–orbit coupling is left out, but for the levels of free O, OH and halogen atoms, which are from separate first-order PBE0 runs in our DFT code.", "CCSD(T)": "On restricted Hartree–Fock orbitals with a frozen core, in def2-TZVPP, plus MP2's change on going to def2-QZVPP. It isn't extrapolated to a complete basis. Transition metals' outer s and p shells, and the d shells of Ga to Br and In to I, are correlated in these valence bases with no counterpoise correction, which overbinds their saddles and complexes (by up to 26 kJ/mol, or 39%, in a few tests in MP2).", "thermal_terms": "Ideal gases at 1 bar, of rigid rotors with unscaled harmonic vibrations, each in one conformer. The entropy of modes under about 100 cm⁻¹ is damped by Grimme's formula. All the methods share these terms.", "rates": "Transition-state theory from the free reactants over each saddle, with Eckart's tunnelling. That is in series with their meeting, as hard spheres 5 Å across, and with the products' parting, by detailed balance with such a meeting (or for a single product, with its falling apart at kT/h). They're forward rates, in the limit of high pressure, with any complex in a steady state. An error of 10 kJ/mol changes one eightfold at 300 °C. The shared entropies' error can be tenfold too, and isn't in the spread."}, "known_errors": ["Against measurements on small molecules, ωB97M-V missed three of our five marks. Its reaction enthalpies are off by 7 kJ/mol on average (8%) in 27 cases with no transition metal, which passed, and by 20 (24%) in 14 with one, which missed. Its 16 rates of abstraction are off threefold on average, which passed. Its 12 other rates are off twentyfold, and their changes between like cases by 106%, which missed. The worst are its only two of transition metals: Ti(NMe2)4 with NH3 is ten million times too slow, for no known reason, and Fe(CO)4 with H2, which changes spin, 20,000 times too fast. Its 20 activation energies are off by 7 kJ/mol (42%), which missed. In that order CCSD(T), which lacks that Ti case, is off by 6%, 16%, elevenfold, eightfold and 21%. Four more cases have no calculated rate. Nearly all the rates are of silanes and germanes, and none is of Mo, W, Ru, Rh or Ir, nor of an exchange between centres, a silylation, an addition to an oxo or a transfer of O.", "In 47 random cases with a rate, most of them small, a separate search from other random starts gave one over ten times higher in 1 (2%), by 300,000 times, and over ten times lower in 2.", "DFT refines only the potential's lowest saddle for a stage, unless that fails. "], "molecules": {"GeH(NH2)3": {"spin": "singlet", "reacting_bonds": ["Ge–H 1.54 Å, order 0.93"], "charges_e": ["Ge +0.47"], "dipole_D": 1.08, "symmetry_number": 1}, "NH3": {"spin": "singlet", "reacting_bonds": ["H–N 1.01 Å, order 1.00"], "dipole_D": 1.7, "symmetry_number": 3}, "Ge(NH2)4": {"spin": "singlet", "reacting_bonds": ["Ge–N 1.83 Å, order 1.11"], "charges_e": ["Ge +0.53"], "dipole_D": 0.0, "symmetry_number": 4}, "H2": {"spin": "singlet", "reacting_bonds": ["H–H 0.76 Å, order 1.00"], "dipole_D": 0.0, "symmetry_number": 2}}, "reaction_enthalpy_at_298_K_kJ_mol": {"ωB97M-V": -18.4, "PW6B95-D3(BJ)": -15.8, "PBE0-D3(BJ)": -14.2, "r²SCAN-D4": -21.3, "CCSD(T)": -21.5, "range": "7.3 kJ/mol, 40% of their mean size", "signs": "agree"}, "of_which_zero_point_kJ_mol": -15.3, "reaction_entropy_at_298_K_J_mol_K": -44.8, "ωB97M-V_reaction_free_energy_at_1_bar_kJ_mol": {"100 °C": -1.8, "200 °C": 2.0, "300 °C": 5.4, "400 °C": 8.4}, "paths": [{"whole_spin": "singlet", "tries": 200, "path": "The lowest found. A lower one may exist.", "stages": [{"saddle_between": "the reactants' complex and the products' complex, by descents on the potential, whose saddle is like this one", "imaginary_mode_cm-1": "1287i", "enthalpy_over_the_free_reactants_at_298_K_kJ_mol": {"ωB97M-V": 153.8, "PW6B95-D3(BJ)": 155.8, "PBE0-D3(BJ)": 143.0, "r²SCAN-D4": 139.0, "CCSD(T)": 160.6, "range": "21.6 kJ/mol, 14% of their mean size", "signs": "agree"}, "of_which_zero_point_kJ_mol": -3.4, "entropy_at_298_K_J_mol_K": -163.9, "parting": ["Ge–H 2.09 Å, order 0.41", "H–N 1.19 Å, order 0.52"], "forming": ["Ge–N 1.98 Å, order 0.67", "H–H 1.19 Å, order 0.47"], "other_bonds_between_the_two": ["Ge–H 2.07 Å, order 0.13"], "charge_on_the_first_reactants_atoms_e": -0.14, "structure_Å": "N 0.00 0.00 0.00; H 0.37 -0.64 0.69; H 0.74 0.49 -0.49; Ge -1.33 1.09 0.62; H -0.60 2.39 -0.84; N -2.14 -0.09 1.80; H -2.28 -1.03 1.46; H -2.98 0.23 2.25; N -1.43 2.60 1.62; H -0.85 3.36 1.30; H -1.33 2.45 2.62; N -2.59 1.33 -0.88; H -1.68 2.03 -1.20; H -2.75 0.50 -1.46; H -3.46 1.79 -0.65"}]}], "rates": {"°C": [100, 200, 300, 400], "log10_rate_constant_cm3_per_molecule_and_s": {"ωB97M-V": [-35.9, -31.4, -28.4, -26.2], "PW6B95-D3(BJ)": [-36.2, -31.7, -28.6, -26.4], "PBE0-D3(BJ)": [-34.4, -30.2, -27.4, -25.4], "r²SCAN-D4": [-33.9, -29.8, -27.1, -25.1], "CCSD(T)": [-36.9, -32.2, -29.0, -26.8], "range": [3.0, 2.4, 1.9, 1.7]}, "ωB97M-V_log10_chance_per_collision": [-26.7, -22.2, -19.3, -17.1], "ωB97M-V_limited_at_300_°C_by": "a saddle", "ωB97M-V_tunnelling_factor_at_the_highest_saddle": [3.7, 2.1, 1.6, 1.4]}, "run_times": ["search over shapes, conformers and spins, with the learned potential OrbMol-v2, 4 runs (2 to 13 atoms): 12 to 44 s each on 4 vCPUs (AMD EPYC, Intel Xeon).", "ωB97X-D3(BJ) relaxations and vibrations, and single points in four functionals, in PySCF, 2 runs (11 to 13 atoms): 359 to 459 s each on 8 vCPUs (Intel Xeon).", "ωB97X-D3(BJ) relaxations and vibrations, and single points in four functionals, in PySCF, 2 runs (2 to 4 atoms): 8 to 16 s each on 4 vCPUs (AMD EPYC).", "search for a reaction's path, with the learned potential OrbMol-v2, 2 runs (15 atoms): 327 to 494 s each on 16 vCPUs (AMD EPYC).", "ωB97X-D3(BJ) saddle search and vibrations, and single points in four functionals, in PySCF (15 atoms): 758 s on 8 vCPUs (AMD EPYC).", "CCSD(T) in a triple-zeta basis, and MP2 in that and a quadruple-zeta one, in PySCF, 2 runs (13 to 15 atoms): 627 to 1,020 s each on 16 vCPUs (AMD EPYC, Intel Xeon).", "CCSD(T) in a triple-zeta basis, and MP2 in that and a quadruple-zeta one, in PySCF (11 atoms): 668 s on 8 vCPUs (Intel Xeon).", "CCSD(T) in a triple-zeta basis, and MP2 in that and a quadruple-zeta one, in PySCF, 2 runs (2 to 4 atoms): 4 to 8 s each on 4 vCPUs (AMD EPYC)."]}